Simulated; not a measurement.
{"formula": "MgCu5In7", "space_group": "Imm2", "property": "plasma frequency and Fermi velocity", "method": {"name": "r²SCAN", "program": "The DFT code and BoltzTraP2 26.3.1", "known_error": "In our tests on 28 metals, its plasma frequencies missed the measured ones by 13% in the median and were mostly too high, most of all in the magnets Fe and FeSn, at 1.7 and 2.6 times the measured."}, "notes": ["BoltzTraP2 interpolated the bands from 2702 irreducible k-points. The sums over the Fermi surface are at 300 K, without spin–orbit coupling. The plasma frequency is Drude's, unscreened. All electrons are taken to have one mean free path λ, which isn't calculated. Correlations that make electrons heavier are left out."], "caution": "The crystal's structure or ground state is in some doubt; see the notes after the results.", "structure": {"cell": {"a": 5.537, "b": 9.036, "c": 9.74}, "sites": [["Mg", "2a", 0, 0, 0], ["Cu", "2b", 0, 0.5, 0.333], ["Cu", "8e", 0.2388, 0.2357, 0.8489], ["In", "2a", 0, 0, 0.4118], ["In", "2a", 0, 0, 0.7126], ["In", "2b", 0, 0.5, 0.8376], ["In", "4d", 0, 0.3272, 0.5782], ["In", "4d", 0, 0.3158, 0.1097]], "relaxed_in": "r²SCAN", "starting_structure": "a guess, made by putting other elements into a known structure and scaling its cell"}, "values": {"plasma_frequency_eV": 5.61, "rms_fermi_velocity_1e5_m_per_s": 8.96, "resistivity_times_mean_free_path_1e-16_ohm_m2": 14.8, "lowest_plasma_frequency_eV": 5.2, "highest_plasma_frequency_eV": 6.03, "resistivity_times_mean_free_path_along_best_axis_1e-16_ohm_m2": 13.1, "resistivity_times_mean_free_path_along_worst_axis_1e-16_ohm_m2": 16.8}, "ground_state": {"method": "r²SCAN", "program": "dft", "energy_above_hull_meV_per_atom": 102, "magnetic_order": "none"}, "notes_on_the_results": {"notes": ["The plasma frequency is 6.03 eV along a, 5.57 along b and 5.20 along c, with a root mean square of 5.61. On their own k-mesh, these sums have 0.28 states per eV and atom at the Fermi level.", "The resistivity times λ is 13.1 × 10⁻¹⁶ Ω m² along a, 14.9 along b and 16.8 along c, with a harmonic mean of 14.8.", "The remaining notes are on the crystal's structure and ground state.", "The crystal's relaxation moved far from the starting structure."]}, "run_times": {"this_property": ["r²SCAN single point with band energies, 12 runs (13 atoms, 180 k-points): from 39 s (bands at 59 k-points) to 2.2 min (bands at 901 k-points) on 16 vCPUs, summing to 14 min.", "BoltzTraP2, band interpolation and Boltzmann transport, 5 runs (13 atoms, 6 bands): from 11 s (59 irreducible k-points) to 74 s (2,702 irreducible k-points) on 4 vCPUs (AMD EPYC), summing to 2.2 min.", "Together these used 3.9 vCPU-hours."]}}